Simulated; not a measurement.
{"formula": "Ba2Ta6O15(SeO3)2", "space_group": "C2/m", "property": "elastic stiffness", "method": {"name": "r²SCAN, from the stresses under strains of about 1% with the atoms relaxed, at 0 K", "program": "dft", "known_error": "In our tests of r²SCAN on semiconductors and insulators without moments, the bulk modulus was typically 6% from the measured one (167 crystals), and the shear modulus 4%, mostly too high (57)."}, "notes": ["The constants are the independent ones, in Voigt's notation, with x along a and y in the plane of a and b.", "The first three moduli are a polycrystal's, as Hill's means of Reuss's and Voigt's bounds, and they give the sound speeds and the Debye temperature. The hydrostatic bulk modulus is a single crystal's, in the limit of zero pressure. The minimum conductivity is Cahill's estimate of what vibrations alone would carry in the same solid fully disordered, at high temperature, and isn't the crystal's.", "An elastically stable crystal can still have unstable vibrations.", "The values leave out spin–orbit coupling.", "The remaining notes are on the crystal's structure and ground state.", "In a wide-gap oxide of Ti, V, Nb, Ta, Mo or W, the gap in r²SCAN is typically 0 to 15% below the measured edge of absorption, by our tests.", "With spin–orbit coupling a gap in r²SCAN is usually too narrow, so it needn't be nearer the real one than the gap without."], "values": {"bulk_modulus_GPa": 140, "shear_modulus_GPa": 55.1, "young_modulus_GPa": 146, "poisson_ratio": 0.33, "elastically_stable": true, "elastic_constants_GPa": {"C11": 267, "C12": 109, "C13": 110, "C22": 217, "C23": 87.9, "C33": 186, "C44": 35.6, "C55": 64.1, "C66": 72.5, "C15": -10.0, "C25": 8.2, "C35": 2.9, "C46": 16.0}, "density_g_per_cm3": 6.85, "hydrostatic_bulk_modulus_GPa": 138, "bulk_modulus_bounds_GPa": [138, 143], "shear_modulus_bounds_GPa": [51.6, 58.6], "universal_anisotropy_index": 0.72, "bulk_over_shear_modulus": 2.54, "young_moduli_along_x_y_z_GPa": [180, 157, 130], "linear_compressibilities_along_x_y_z_per_TPa": [1.26, 2.61, 3.4], "longitudinal_sound_speed_km_per_s": 5.59, "transverse_sound_speed_km_per_s": 2.84, "mean_sound_speed_km_per_s": 3.18, "debye_temperature_K": 388, "minimum_lattice_thermal_conductivity_W_per_m_K": 1.1}, "structure": {"cell": {"a": 16.606, "b": 5.667, "c": 9.633, "beta": 97.18}, "sites": [["Ba", "4i", 0.1355, 0, 0.5338], ["Ta", "4i", 0.0996, 0, 0.9188], ["Ta", "4i", 0.3215, 0, 0.83], ["Ta", "4i", 0.4818, 0, 0.3334], ["Se", "4i", 0.2729, 0, 0.2692], ["O", "2a", 0, 0, 0], ["O", "4h", 0, 0.2799, 0.5], ["O", "4i", 0.2073, 0, 0.842], ["O", "4i", 0.3548, 0, 0.396], ["O", "4i", 0.4136, 0, 0.7164], ["O", "8j", 0.0632, 0.2403, 0.7783], ["O", "8j", 0.1458, 0.2502, 0.0519], ["O", "8j", 0.2201, 0.229, 0.333]], "relaxed_in": "r²SCAN", "starting_structure": "a guess, made by putting other elements into another crystal's structure, and relaxing or resizing it with learned potentials"}, "ground_state": {"method": "r²SCAN", "program": "dft", "energy_above_hull_meV_per_atom": 0, "magnetic_order": "none"}, "run_times": {"this_property": ["r²SCAN relaxation in a fixed cell for the elastic constants, 9 runs (31 atoms, 45 k-points): from 40 s (6 steps) to 1.9 min (8 steps) on 16 vCPUs (Intel Xeon), summing to 9.7 min."]}}